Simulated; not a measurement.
{"material": "amorphous Si₆₄Y₃₆ oxynitride with 7% N", "family": "silicate, aluminate and oxynitride glasses", "design": {"Al": 0, "Mg": 0, "Sr": 0, "La": 0, "Y": 36, "Sc": 0, "Ta": 0, "Ti": 0, "nitrogen": 7}, "nominal_atomic_percent": {"Si": 23.2, "Y": 13.05, "O": 59.28, "N": 4.46}, "method": "One small cell of this glass, which a learned potential quenched from the melt. r²SCAN in the DFT code relaxed the atoms without spin, in a cell whose volume the potential had set, and HSE06 was run on the result. A gap lies between a cell's highest filled and lowest empty levels at Γ, so tail and defect states count. The formation energy is from the elements' crystals and O₂ and N₂ molecules, with no correction. The quench is many orders of magnitude faster than any real melt's, and the glass has no hydrogen or pores, so a deposited film may be denser or lighter. This composition may crystallise, unmix or lose nitrogen when it is really melted.", "check_against_measurements": "None of these values has been checked against measurements.", "atoms_in_the_cell": {"N": 4, "O": 47, "Si": 19, "Y": 10}, "shows_crystalline_order": false, "formation_energy_ev_per_atom": -3.056, "r2scan_gap_ev": 4.092, "hse06_gap_ev": 5.032, "relaxation": {"converged": true, "steps": 9, "energy_change_ev": -0.079, "largest_force_left_ev_per_angstrom": 0.042}, "structure_from_the_learned_potential": {"cubic_cell_side_angstrom": 10.316, "positions_angstrom": {"N": [[3.921, 8.233, 1.559], [1.6, 5.904, 8.278], [0.006, 6.021, 3.925], [3.011, 7.366, 4.118]], "O": [[3.149, 6.136, 0.028], [6.622, 2.54, 0.426], [4.602, 5.04, 3.999], [9.44, 3.312, 9.33], [7.228, 4.297, 6.305], [5.327, 9.047, 3.484], [9.021, 5.312, 0.681], [2.86, 10.02, 3.557], [8.02, 9.372, 6.955], [7.153, 5.215, 9.066], [5.382, 2.097, 8.22], [3.627, 10.049, 8.893], [9.251, 3.456, 4.633], [0.902, 10.096, 8.454], [5.74, 8.077, 8.357], [6.931, 2.876, 3.787], [9.987, 2.986, 1.676], [1.031, 7.254, 6.373], [5.477, 7.08, 5.536], [7.944, 7.77, 3.066], [1.798, 8.531, 10.204], [3.319, 8.15, 7.342], [7.934, 0.686, 9.357], [6.404, 5.916, 1.221], [8.327, 0.227, 4.702], [7.67, 5.247, 3.759], [1.858, 1.955, 7.295], [3.364, 5.775, 6.234], [1.253, 4.31, 0.279], [9.216, 6.895, 8.019], [1.252, 10.207, 5.741], [2.178, 0.967, 0.3], [0.638, 1.005, 3.364], [7.106, 1.55, 6.564], [7.846, 7.619, 10.26], [1.514, 6.916, 1.91], [9.631, 1.186, 6.929], [3.874, 3.008, 1.644], [1.592, 3.772, 4.527], [5.135, 10.089, 6.754], [8.273, 7.052, 5.476], [0.642, 8.63, 3.731], [3.286, 3.834, 8.895], [10.251, 4.857, 6.424], [4.536, 2.205, 5.747], [5.637, 0.114, 0.379], [7.833, 0.295, 1.675]], "Si": [[0.205, 4.536, 4.822], [7.046, 0.932, 0.396], [1.316, 7.149, 3.507], [9.931, 3.977, 0.369], [7.646, 3.953, 4.781], [2.34, 4.975, 9.525], [1.317, 10.055, 4.119], [8.327, 0.494, 6.286], [0.162, 6.195, 7.336], [7.615, 5.985, 0.13], [5.451, 1.404, 6.763], [3.762, 8.69, 3.166], [4.197, 6.325, 4.85], [2.64, 7.455, 0.851], [2.444, 6.851, 7.1], [2.126, 10.005, 9.611], [4.552, 9.038, 7.909], [0.89, 0.741, 7.067], [8.63, 6.585, 3.949]], "Y": [[6.929, 8.729, 4.858], [7.535, 3.017, 8.475], [1.831, 2.533, 2.174], [7.0, 6.455, 7.218], [8.902, 9.012, 8.914], [3.0, 3.476, 6.445], [5.654, 4.126, 2.347], [8.793, 1.646, 3.062], [4.239, 1.922, 10.073], [6.235, 8.422, 1.428]]}}, "structure_relaxed_by_dft": {"cubic_cell_side_angstrom": 10.316, "positions_angstrom": {"N": [[3.897, 8.243, 1.559], [1.607, 5.912, 8.261], [0.0, 6.03, 3.931], [2.996, 7.376, 4.105]], "O": [[3.146, 6.136, 0.04], [6.642, 2.516, 0.43], [4.582, 5.058, 3.968], [9.464, 3.316, 9.334], [7.245, 4.311, 6.28], [5.316, 9.035, 3.485], [8.998, 5.285, 0.7], [2.853, 10.032, 3.566], [8.036, 9.368, 6.977], [7.169, 5.186, 9.064], [5.396, 2.102, 8.234], [3.637, 10.034, 8.904], [9.261, 3.472, 4.607], [0.898, 10.087, 8.454], [5.731, 8.067, 8.352], [6.945, 2.88, 3.772], [9.998, 2.985, 1.675], [1.026, 7.274, 6.364], [5.482, 7.069, 5.513], [7.935, 7.775, 3.073], [1.785, 8.514, 10.19], [3.316, 8.161, 7.317], [7.968, 0.66, 9.383], [6.388, 5.919, 1.191], [8.349, 0.229, 4.725], [7.662, 5.27, 3.752], [1.844, 1.966, 7.336], [3.346, 5.777, 6.213], [1.255, 4.329, 0.276], [9.214, 6.868, 8.019], [1.243, 10.233, 5.753], [2.191, 0.938, 0.302], [0.644, 1.008, 3.374], [7.101, 1.542, 6.56], [7.844, 7.606, 10.246], [1.489, 6.937, 1.913], [9.622, 1.206, 6.962], [3.872, 2.997, 1.621], [1.602, 3.771, 4.517], [5.133, 10.105, 6.762], [8.268, 7.066, 5.484], [0.627, 8.647, 3.739], [3.289, 3.853, 8.886], [10.288, 4.861, 6.416], [4.534, 2.221, 5.763], [5.66, 0.086, 0.36], [7.836, 0.3, 1.689]], "Si": [[0.214, 4.535, 4.816], [7.056, 0.91, 0.402], [1.297, 7.165, 3.516], [9.939, 3.982, 0.375], [7.656, 3.966, 4.752], [2.339, 4.988, 9.518], [1.317, 10.061, 4.138], [8.33, 0.491, 6.307], [0.17, 6.206, 7.318], [7.618, 5.972, 0.126], [5.444, 1.412, 6.777], [3.753, 8.7, 3.17], [4.187, 6.338, 4.837], [2.624, 7.45, 0.856], [2.441, 6.866, 7.08], [2.132, 9.986, 9.608], [4.558, 9.039, 7.894], [0.882, 0.759, 7.088], [8.623, 6.598, 3.961]], "Y": [[6.927, 8.732, 4.849], [7.565, 2.994, 8.495], [1.833, 2.519, 2.17], [6.994, 6.428, 7.218], [8.919, 8.996, 8.935], [2.991, 3.485, 6.481], [5.631, 4.133, 2.338], [8.795, 1.634, 3.066], [4.252, 1.883, 10.074], [6.194, 8.386, 1.408]]}}, "run_times": ["a learned potential's quench at 7 K/ps in LAMMPS, 4 melts to a run, 4 runs (400 atoms): 3,558 to 5,885 s each on 4 vCPUs (AMD EPYC).", "a learned potential's quench of 6 small cells in LAMMPS (80 atoms): 373 s on 4 vCPUs (AMD EPYC).", "r²SCAN relaxation, 6 runs (80 atoms): 33 to 110 s each on 16 vCPUs (Intel Xeon).", "r²SCAN single point, 6 runs (80 atoms): 7 to 18 s each on 16 vCPUs (Intel Xeon).", "HSE06 single point, 6 runs (80 atoms): 16 to 38 s each on 16 vCPUs (Intel Xeon)."]}